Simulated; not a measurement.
{"series": "Pairs of an interstitial H with a defect on a site of Si in β-Si3N4, at the charge -3", "what_changes": "the partner", "about": "These values are gathered from the members' own records, and the series may have further members that aren't given here. A pair of members is compared in the methods that have both. The methods disagree on it if two put it in opposite orders, each by more than any stated margin, and it's otherwise too close to tell if one is within that margin. Signs are counted likewise. A percentage is null where the mean size is within the margin. Agreement between methods doesn't show that they're right.", "quantities": [{"quantity": "the relaxation volume with the Fermi level tied to the valence band's edge, in Å³", "methods_and_checks": ["Plane-wave PAW DFT, from supercells' stresses, with each method on its own lattice. Against measurements, and as a share of their mean size, HSE06 missed the volumes of 12 dopants in Si, Ge, GaAs and diamond by 20% on average, the pressure shifts of 16 levels in Si, Ge, GaAs and InP by 19%, and the traceless dipoles of 6 defects in Si and diamond by 26%, with every clear sign right. Most of those levels' shifts are largely the band's own. No other host was checked, and so no oxide or nitride."], "members": [{"member": "C on a site of Si", "HSE06": 5.3, "DD-r²SCAN": 5.4, "r²SCAN": 5.8}, {"member": "Mg on a site of Si", "note": "In the search this pair lay above its separated parts at every Fermi level, so it isn't bound, and would last only while they can't move.", "HSE06": 14.4, "DD-r²SCAN": 14.2, "r²SCAN": 14.7}, {"member": "a vacancy of Si", "HSE06": 5.1, "DD-r²SCAN": 5.1, "r²SCAN": 5.2}], "agreement": {"margin": 0.7, "all methods": {"on_each_member's_sign": {"agree": 3, "disagree": 0}, "on_each_pair's_order": {"agree": 2, "disagree": 0, "too_close_to_tell": 1}}, "DD-r²SCAN against HSE06": {"on_each_member's_sign": {"agree": 3, "disagree": 0}, "on_each_pair's_order": {"agree": 2, "disagree": 0, "too_close_to_tell": 1}, "mean_difference": -0.0333, "mean_absolute_difference_as_percent_of_the_mean_size": 1.2, "mean_absolute_difference_in_changes_between_members_as_percent_of_their_mean_size": 3.2}, "r²SCAN against HSE06": {"on_each_member's_sign": {"agree": 3, "disagree": 0}, "on_each_pair's_order": {"agree": 2, "disagree": 0, "too_close_to_tell": 1}, "mean_difference": 0.3, "mean_absolute_difference_as_percent_of_the_mean_size": 3.6, "mean_absolute_difference_in_changes_between_members_as_percent_of_their_mean_size": 4.3}}}]}